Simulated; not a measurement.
{"material": "R-3m Ba₃Nb₂O₈(0001) on P6₃/m Ba₄Ta₂O₉(0001)", "family": "junctions of semiconductors and insulators", "design": {"substrate": "Ba4Ta2O9", "film": "Ba3Nb2O8", "fit": 1}, "method": "One abrupt interface between two stoichiometric slabs in vacuum, at 0 K, with the film strained to the substrate. Indices are on the axes of each space group's standard setting. Each crystal was relaxed beforehand in r²SCAN+rVV10 in VASP. The learned potential PET-MAD ranked its faces and endings, and with D3 chose the arrangement, and but for magnetic metals and some other magnets set the film's thinning and inner displacements and each slab's far face, which DFT holds as they are. r²SCAN+rVV10 in our DFT code (PAW, 480 eV, dipole correction) relaxed up to 6 Å on each side of the interface, and the same atoms of each slab alone, for up to three pairs of endings. The values are those of the pair with the highest work of separation less the cost of its two cuts, which is the potential's less what the bare slabs gain in DFT. Band edges are those of the unstrained bulk crystals in HSE06, plus any spin–orbit shift from r²SCAN in VASP, lined up by the atoms' potentials in each slab's middle, and followed to the interface along any field there.", "check_against_measurements": {"summary": "The valence offsets were compared with published measurements on 103 pairs, whatever face was measured, and the conduction offsets on 40, many of them derived from measured gaps. They were 0.91 and 0.93 eV off (root mean square). Half of the valence offsets were within 0.38 eV, but 19 missed by over 1 eV, and the worst by 3.9 eV. Sorted afterwards, those with a face that is said to be made neutral by a partly filled plane, or with a warning of a field, did no better than predicting no change, and those with a gap of over 6 eV were about 1.2 eV off. The work and the dipole are unchecked. About a fifth of the library was added after this comparison: most of its magnets, ordered alloys and semimetals, every crystal of over 24 atoms, and those with Pr, Nd or a noble gas.", "properties": {"valence offset": {"bar": "missed, with a mean error in a change of 0.92 eV, against a bar of 0.35 and 1.76 for predicting no change", "least_change_taken_as_resolved": "0.95 eV"}, "conduction offset": {"bar": "missed, with a mean error in a change of 0.70 eV, against a bar of 0.35 and 1.42 for predicting no change", "least_change_taken_as_resolved": "0.95 eV"}}}, "known_limit": "Our DFT code often warns that a k-mesh, which is shifted off Γ, lacks the crystal's symmetry. For 107 bulk crystals with that warning, the HSE06 gaps were within 0.1 eV of VASP's. Its effect on the slabs is untested.", "warnings": ["Only those faces of Ba₄Ta₂O₉ that have small cells were tried, so it may have one of lower energy.", "Nothing tests how far the two crystals would react in time, or whether this interface could be grown. Other faces, endings or oxygen contents can give very different values."], "caution": "Some of these results are doubtful; see the notes after them.", "substrate": {"formula": "Ba4Ta2O9", "space_group": "P6_3/m", "lattice_lengths_A": [6.069, 6.069, 16.417], "face": "(0001)", "cells_in_the_ending": 2, "outer_planes_before_relaxing": "Ba, O₆ at 1.8 Å, Ba₂ at 2.2 Å, Ta₂ at 2.6 Å", "on_the_relaxed_bare_face": "each element's outermost atom lies at a depth of 0.0 Å for Ba, 1.3 Å for O and 2.3 Å for Ta", "hse06_gap_eV": 5.6, "r2scan_rvv10_gap_without_spin_orbit_coupling_eV": 4.56, "spin_orbit_coupling_included": true, "bare_ionisation_energy_eV": 4.29, "bare_electron_affinity_eV": -1.31}, "film": {"formula": "Ba3Nb2O8", "space_group": "R-3m", "lattice_lengths_A": [6.006, 6.006, 21.349], "face": "(0001)", "cells_in_the_ending": 1, "outer_planes_before_relaxing": "Ba, O₃ at 0.7 Å, Nb at 1.3 Å, O at 2.6 Å", "on_the_relaxed_bare_face": "each element's outermost atom lies at a depth of 0.0 Å for Ba, 0.4 Å for O and 1.2 Å for Nb", "note": "The lattice lengths are the unstrained crystal's, and the bare levels the strained film's.", "hse06_gap_eV": 6.19, "r2scan_rvv10_gap_without_spin_orbit_coupling_eV": 5.24, "spin_orbit_coupling_included": true, "bare_ionisation_energy_eV": 5.46, "bare_electron_affinity_eV": -0.73}, "fit": "2 cells of Ba₃Nb₂O₈(0001) on 2 of Ba₄Ta₂O₉(0001), with [1-210] along [11-20], in 63.8 Å² and 168 atoms; the film is strained by +1.1% and +1.1% in the plane and −0.6% along its normal", "values": {"valence_offset_eV": -0.95, "conduction_offset_eV": -0.36, "work_of_separation_J_per_m2": 1.18, "shortest_distance_across_A": 2.59, "interface_dipole_eV": 0.23, "alignment": "staggered (type II), with the lower conduction edge in Ba₃Nb₂O₈ and the higher valence edge in Ba₄Ta₂O₉"}, "standard_errors": {}, "definitions": {"valence_offset_eV": "The film's valence edge less the substrate's.", "conduction_offset_eV": "The film's conduction edge less the substrate's.", "work_of_separation_J_per_m2": "The energy to part the interface into two relaxed slabs, with the film still strained.", "shortest_distance_across_A": "The shortest distance between an atom of the substrate and one of the film.", "interface_dipole_eV": "How far joining raises the film's levels against the substrate's, from where a common vacuum level puts them."}, "search": ["the learned potential PET-MAD, with D3's dispersion, relaxed 32 placings, and has a work of separation of 1.19 J/m² for this one", "Ba₄Ta₂O₉(0001) is made neutral by a partly filled outer plane, and ends, before relaxing and in 2 cells of its face, in Ba, O₆ at 1.8 Å, Ba₂ at 2.2 Å, Ta₂ at 2.6 Å", "Ba₃Nb₂O₈ ends, before relaxing and in one cell of its face, in Ba, O₃ at 0.7 Å, Nb at 1.3 Å, O at 2.6 Å"], "other_endings": [], "bonding": "shortest distance across 2.59 Å (O–Ba, the film's atom first); contacts within 1.17 times their covalent radii and 0.7 Å of both atoms' shortest: O–Ba 6.3 per nm² at 2.59–3.14 Å, Ba–O 7.8 per nm² at 2.65–3.14 Å, Ba–Ta 1.6 per nm² at 3.42 Å", "structure": {"cell_A": [[6.069, 0.0, 0.0], [0.0, 10.513, 0.0], [0.0, 0.0, 60.48]], "symbols": "Ba O O O O O O Ba Ba Ta Ta Ba O O O Ba O O O Ta Ta Ba Ba O O O O O O Ba Ba O O O O O O Ba Ba Ta Ta Ba O O O Ba O O O Ta Ta Ba Ba O O O O O O Ba Ba O O O O O O Ba Ba Ta Ta Ba O O O Ba O O O Ta Ta Ba Ba O O O O O O Ba Ba O O O Nb O Ba O Nb O O O Ba Ba O O O Nb O Ba O Nb O O O Ba Ba O O O Nb O Ba O Nb O O O Ba Ba O O O Nb O Ba O Nb O O O Ba Ba O O O Nb O Ba O Nb O O O Ba Ba O O O Nb O Ba O Nb O O O Ba", "substrate_atoms": 90, "positions_from_the_learned_potential_A": [[0.04, 10.47, 7.82], [4.8, 9.13, 9.29], [2.01, 10.03, 9.13], [2.61, 7.18, 9.33], [1.55, 4.03, 9.35], [4.76, 4.54, 9.38], [5.71, 1.76, 9.3], [3.03, 1.91, 9.77], [0.04, 6.81, 9.65], [3.09, 8.76, 10.14], [6.05, 3.47, 10.16], [6.07, 0.0, 11.73], [1.6, 8.31, 11.6], [3.35, 10.29, 11.64], [4.21, 7.77, 11.63], [3.04, 5.26, 11.47], [4.61, 2.93, 11.68], [0.26, 5.0, 11.64], [1.18, 2.47, 11.67], [3.03, 8.76, 13.13], [-0.0, 3.5, 13.13], [3.03, 1.75, 13.58], [-0.0, 7.01, 13.58], [2.62, 7.12, 13.97], [4.66, 9.22, 13.97], [1.82, 9.94, 13.97], [5.65, 1.86, 13.97], [1.63, 3.97, 13.97], [4.85, 4.69, 13.97], [0.0, 0.0, 15.75], [3.03, 5.26, 15.75], [3.45, 3.39, 17.52], [1.4, 1.29, 17.52], [4.25, 0.57, 17.52], [0.42, 8.65, 17.52], [4.44, 6.55, 17.52], [1.21, 5.83, 17.52], [3.03, 8.76, 17.92], [-0.0, 3.5, 17.92], [3.03, 1.75, 18.36], [-0.0, 7.01, 18.36], [0.0, 0.0, 19.85], [4.49, 2.26, 19.85], [2.74, 0.23, 19.85], [1.87, 2.76, 19.85], [3.03, 5.26, 19.85], [1.46, 7.52, 19.85], [5.78, 5.49, 19.85], [4.9, 8.02, 19.85], [3.03, 1.75, 21.34], [-0.0, 7.01, 21.34], [3.03, 8.76, 21.78], [-0.0, 3.5, 21.78], [1.4, 1.29, 22.18], [4.25, 0.57, 22.18], [3.45, 3.39, 22.18], [4.44, 6.55, 22.18], [1.21, 5.83, 22.18], [0.42, 8.65, 22.18], [0.0, 0.0, 23.95], [3.03, 5.26, 23.95], [4.66, 9.22, 25.73], [1.82, 9.94, 25.73], [2.62, 7.12, 25.73], [1.63, 3.97, 25.73], [4.85, 4.69, 25.73], [5.65, 1.86, 25.73], [3.03, 1.75, 26.13], [-0.0, 7.01, 26.13], [3.03, 8.76, 26.55], [0.0, 3.5, 26.57], [6.05, 0.01, 28.19], [1.55, 8.22, 28.03], [3.29, 10.29, 28.05], [4.2, 7.77, 28.06], [3.04, 5.29, 28.04], [4.59, 3.03, 28.07], [0.32, 5.01, 28.05], [1.14, 2.48, 28.06], [2.99, 8.76, 29.49], [6.05, 3.54, 29.52], [3.02, 1.62, 30.04], [6.06, 7.24, 30.18], [2.65, 7.14, 30.45], [4.48, 9.31, 30.49], [1.72, 9.83, 30.37], [5.55, 1.97, 30.45], [1.61, 3.79, 30.47], [4.98, 4.8, 30.47], [2.99, 5.16, 32.05], [3.05, 4.82, 52.66], [4.52, 2.21, 52.11], [1.53, 2.18, 52.13], [6.07, 4.85, 52.13], [3.03, 1.33, 51.49], [3.02, 4.83, 50.29], [0.0, 3.08, 50.09], [3.01, 1.31, 49.64], [3.03, 4.84, 48.43], [1.51, 3.96, 47.84], [4.54, 3.95, 47.84], [6.06, 1.33, 47.84], [3.03, 1.33, 47.14], [6.06, 3.08, 45.76], [1.51, 0.46, 45.06], [4.55, 0.45, 45.06], [3.03, 3.08, 45.06], [3.03, 4.83, 44.45], [6.06, 3.08, 43.21], [3.03, 1.33, 42.91], [6.06, 10.08, 42.61], [6.06, 3.08, 41.37], [4.55, 2.21, 40.76], [1.51, 2.2, 40.76], [3.03, 10.09, 40.76], [6.06, 10.09, 40.06], [3.03, 1.33, 38.69], [1.51, 3.96, 37.98], [4.55, 3.96, 37.99], [6.06, 1.33, 37.99], [6.05, 3.06, 37.36], [2.92, 1.88, 36.21], [0.16, 9.87, 35.83], [5.91, 3.04, 35.54], [3.18, 1.43, 34.45], [1.7, 0.55, 33.8], [4.62, 0.37, 34.0], [3.38, 2.97, 33.45], [0.11, 2.57, 32.96], [0.01, 10.08, 52.66], [1.49, 7.47, 52.11], [4.56, 7.44, 52.13], [3.03, 10.11, 52.13], [6.06, 6.58, 51.49], [6.05, 10.09, 50.29], [3.04, 8.34, 50.09], [6.04, 6.57, 49.64], [6.06, 10.09, 48.43], [4.55, 9.22, 47.84], [1.51, 9.21, 47.84], [3.03, 6.59, 47.84], [6.06, 6.59, 47.14], [3.03, 8.34, 45.76], [4.54, 5.72, 45.06], [1.51, 5.71, 45.06], [6.06, 8.34, 45.06], [6.06, 10.09, 44.45], [3.03, 8.34, 43.21], [6.06, 6.59, 42.91], [3.02, 4.83, 42.61], [3.03, 8.34, 41.37], [1.51, 7.46, 40.76], [4.54, 7.46, 40.76], [6.06, 4.84, 40.76], [3.03, 4.84, 40.06], [6.06, 6.59, 38.69], [4.54, 9.22, 37.98], [1.51, 9.21, 37.99], [3.03, 6.59, 37.99], [3.03, 8.35, 37.36], [0.31, 6.97, 36.07], [2.96, 4.72, 35.94], [2.98, 8.66, 35.55], [0.0, 6.51, 34.3], [4.25, 6.27, 34.03], [1.02, 5.04, 33.81], [0.52, 7.89, 33.19], [3.06, 8.83, 32.92]], "relaxed_positions_A": [[0.04, 10.47, 7.82], [4.8, 9.13, 9.29], [2.01, 10.03, 9.13], [2.61, 7.18, 9.33], [1.55, 4.03, 9.35], [4.76, 4.54, 9.38], [5.71, 1.76, 9.3], [3.03, 1.91, 9.77], [0.04, 6.81, 9.65], [3.09, 8.76, 10.14], [6.05, 3.47, 10.16], [6.07, 0.0, 11.73], [1.6, 8.31, 11.6], [3.35, 10.29, 11.64], [4.21, 7.77, 11.63], [3.04, 5.26, 11.47], [4.61, 2.93, 11.68], [0.26, 5.0, 11.64], [1.18, 2.47, 11.67], [3.03, 8.76, 13.13], [0.0, 3.5, 13.13], [3.03, 1.75, 13.58], [0.0, 7.01, 13.58], [2.62, 7.12, 13.97], [4.66, 9.22, 13.97], [1.82, 9.94, 13.97], [5.65, 1.86, 13.97], [1.63, 3.97, 13.97], [4.85, 4.69, 13.97], [0.0, 0.0, 15.75], [3.03, 5.26, 15.75], [3.45, 3.39, 17.52], [1.4, 1.29, 17.52], [4.25, 0.57, 17.52], [0.42, 8.65, 17.52], [4.44, 6.55, 17.52], [1.21, 5.83, 17.52], [3.03, 8.76, 17.92], [0.0, 3.5, 17.92], [3.03, 1.75, 18.36], [0.0, 7.01, 18.36], [0.0, 0.0, 19.85], [4.49, 2.26, 19.85], [2.74, 0.23, 19.85], [1.87, 2.76, 19.85], [3.03, 5.26, 19.85], [1.46, 7.52, 19.85], [5.78, 5.49, 19.85], [4.9, 8.02, 19.85], [3.03, 1.75, 21.34], [0.0, 7.01, 21.34], [3.03, 8.76, 21.78], [0.0, 3.5, 21.78], [1.4, 1.29, 22.18], [4.25, 0.57, 22.18], [3.45, 3.39, 22.18], [4.44, 6.55, 22.18], [1.21, 5.83, 22.18], [0.42, 8.65, 22.18], [0.0, 0.0, 23.95], [3.03, 5.26, 23.95], [4.66, 9.22, 25.73], [1.82, 9.94, 25.73], [2.62, 7.12, 25.73], [1.63, 3.97, 25.73], [4.85, 4.69, 25.73], [5.65, 1.86, 25.73], [3.03, 1.75, 26.13], [0.0, 7.01, 26.13], [3.03, 8.77, 26.55], [0.0, 3.5, 26.57], [6.05, 0.01, 28.19], [1.56, 8.23, 28.03], [3.3, 10.29, 28.05], [4.21, 7.77, 28.06], [3.03, 5.29, 28.03], [4.58, 3.04, 28.07], [0.32, 5.02, 28.06], [1.13, 2.48, 28.06], [2.99, 8.77, 29.49], [6.04, 3.54, 29.52], [3.01, 1.63, 30.03], [6.06, 7.24, 30.17], [2.66, 7.14, 30.45], [4.5, 9.32, 30.48], [1.72, 9.84, 30.37], [5.54, 1.97, 30.44], [1.6, 3.79, 30.47], [4.96, 4.8, 30.45], [2.99, 5.16, 32.04], [3.06, 4.81, 52.66], [4.53, 2.2, 52.11], [1.54, 2.17, 52.13], [6.08, 4.84, 52.13], [3.04, 1.31, 51.49], [3.03, 4.82, 50.29], [0.01, 3.07, 50.09], [3.02, 1.3, 49.64], [3.04, 4.82, 48.43], [1.53, 3.95, 47.83], [4.55, 3.94, 47.83], [6.08, 1.32, 47.83], [3.04, 1.32, 47.13], [6.08, 3.07, 45.76], [1.52, 0.45, 45.05], [4.56, 0.44, 45.06], [3.04, 3.07, 45.06], [3.04, 4.82, 44.45], [6.08, 3.07, 43.21], [3.04, 1.32, 42.91], [6.07, 10.07, 42.61], [6.08, 3.07, 41.37], [4.56, 2.2, 40.76], [1.52, 2.19, 40.76], [3.04, 10.08, 40.76], [6.08, 10.08, 40.06], [3.04, 1.32, 38.69], [1.52, 3.95, 37.98], [4.56, 3.94, 37.98], [6.08, 1.32, 37.99], [6.06, 3.05, 37.36], [2.91, 1.86, 36.2], [0.19, 9.88, 35.83], [5.9, 3.03, 35.54], [3.19, 1.42, 34.44], [1.72, 0.53, 33.78], [4.64, 0.37, 34.0], [3.38, 2.96, 33.43], [0.12, 2.54, 32.94], [0.02, 10.06, 52.66], [1.5, 7.46, 52.11], [4.57, 7.43, 52.13], [3.04, 10.1, 52.13], [6.07, 6.57, 51.49], [6.07, 10.08, 50.29], [3.05, 8.33, 50.09], [6.05, 6.56, 49.64], [6.08, 10.08, 48.43], [4.56, 9.2, 47.83], [1.52, 9.2, 47.83], [3.04, 6.58, 47.83], [6.08, 6.57, 47.13], [3.04, 8.32, 45.76], [4.55, 5.7, 45.05], [1.52, 5.7, 45.06], [6.08, 8.33, 45.06], [6.07, 10.08, 44.45], [3.04, 8.33, 43.21], [6.08, 6.57, 42.91], [3.04, 4.81, 42.61], [3.04, 8.33, 41.37], [1.53, 7.45, 40.76], [4.55, 7.44, 40.76], [6.08, 4.82, 40.76], [3.04, 4.82, 40.06], [6.08, 6.57, 38.69], [4.55, 9.21, 37.98], [1.52, 9.2, 37.98], [3.04, 6.57, 37.99], [3.04, 8.34, 37.36], [0.3, 6.97, 36.07], [2.99, 4.71, 35.93], [2.98, 8.64, 35.55], [0.01, 6.51, 34.29], [4.26, 6.25, 34.02], [1.03, 5.04, 33.81], [0.53, 7.89, 33.19], [3.08, 8.83, 32.91]], "largest_force_eV_per_A": 0.053}, "notes_on_the_results": {"warnings": ["Ba₄Ta₂O₉'s bare levels, and so the dipole, are those of its partly filled plane, and may be far from a real surface's. So may the line-up, where the crystals hardly bond."]}, "run_times": ["structure search with the learned potential PET-MAD and D3 (168 atoms): 674 s on 16 vCPUs (AMD EPYC).", "r²SCAN+rVV10 potentials and edges of a bulk crystal in our DFT code, 2 runs (13 to 30 atoms): 6 to 9 s each on 16 vCPUs (AMD EPYC).", "HSE06 band edges of a bulk crystal in our DFT code (30 atoms): 21 s on 60 vCPUs (AMD EPYC).", "HSE06 band edges of a bulk crystal in our DFT code (13 atoms): 11 s on 16 vCPUs (AMD EPYC).", "r²SCAN+rVV10 relaxation of a slab in our DFT code, 3 runs (78 to 168 atoms): 80 to 384 s each on 16 vCPUs (AMD EPYC, Intel Xeon).", "r²SCAN+rVV10 single point of a slab in our DFT code, 3 runs (78 to 168 atoms): 32 to 137 s each on 16 vCPUs (AMD EPYC, Intel Xeon)."]}